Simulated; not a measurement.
{"material": "Fm-3m Cu(110) on Fd-3m Bi₂Sn₂O₇(110)", "family": "metals on semiconductors and insulators", "design": {"substrate": "Bi2Sn2O7", "film": "Cu", "fit": 1}, "method": "One abrupt interface between two stoichiometric slabs in vacuum, at 0 K, with the film strained to the substrate. Indices are on the axes of each space group's standard setting. Each crystal was relaxed beforehand in r²SCAN+rVV10 in VASP. The learned potential PET-MAD ranked its faces and endings, and with D3 chose the arrangement, and but for magnetic metals and some other magnets set the film's thinning and inner displacements and each slab's far face, which DFT holds as they are. r²SCAN+rVV10 in our DFT code (PAW, 480 eV, dipole correction) relaxed up to 6 Å on each side of the interface, and the same atoms of each slab alone, for up to three pairs of endings. The values are those of the pair with the highest work of separation less the cost of its two cuts, which is the potential's less what the bare slabs gain in DFT. Band edges are those of the unstrained bulk crystals in HSE06, plus any spin–orbit shift, lined up by the atoms' potentials in each slab's middle, and followed to the interface along any field there. The spin–orbit shifts of Bi₂Sn₂O₇ are HSE06's own, on that build. They're how far the whole zone's edges move, against the mean potential, when the coupling is turned on.", "check_against_measurements": {"summary": "The barriers were compared with published measurements on 249 pairs, whatever face was measured and with a pair's two barriers related by its measured gap, and were 0.45 eV off for electrons and 0.53 for holes (root mean square), with the largest misses on wide gaps. Their differences between two substrates under one metal beat predicting none, though for electrons only narrowly without the gaps of over 5 eV, but those between two metals on one substrate didn't: they were 0.44 eV off against 0.38, though 70% of those measured at 0.2 eV or more had the right sign. The works were compared with those of 62 pairs, mostly from liquid drops on ceramics or glass and then raised by 28% (the median by which the solid metals' calculated surface energies exceed their liquids' measured surface tensions), and were 0.76 J/m² too high on average, most of all on nitrides, SiC and diamond, and their differences were worse than predicting none (1.04 against 0.54 J/m²). The dipole is unchecked. Where two metals' barriers were calculated to differ by 0.65 eV or more, the measured difference was typically a third of that, so a ranking of metals is the calculation's, and may not hold in real contacts. The 25 electron barriers that were calculated at 0.6 eV or less, with 1.5 eV or more for holes, were 0.5 eV too low on average. About a fifth of the library was added after this comparison: most of its magnets, ordered alloys and semimetals, every crystal of over 24 atoms, and those with Pr, Nd or a noble gas. Eleven electron barriers with those metals, seven of them Cr's, were then 0.77 eV off, or 0.43 without Cr on BN, which was 2.2 eV too low. Three more were stopped unfinished.", "properties": {"electron barrier": {"bar": "missed, with an error in a change of substrate of 0.63 eV, against a bar of 0.40 and 1.31 for predicting no change", "least_change_taken_as_resolved": "0.65 eV"}, "hole barrier": {"bar": "missed, with an error in a change of substrate of 0.80 eV, against a bar of 0.40 and 1.71 for predicting no change", "least_change_taken_as_resolved": "0.8 eV"}}, "failed": {"a barrier's change between two metals on one substrate": "an error of 0.44 eV, against a bar of 0.40 and 0.38 for predicting no change", "work of separation": "an error in a change of 1.04 J/m², against a bar of 0.45 and 0.54 for predicting no change"}}, "known_limit": "Against measurements of liquid metals on crystals with a gap, this method's works of separation did worse than predicting no change. They are those of ideal, clean faces, and can be many times the measured ones, above all on diamond, SiC and nitrides. Our DFT code often warns that a k-mesh, which is shifted off Γ, lacks the crystal's symmetry. For 107 bulk crystals with that warning, the HSE06 gaps were within 0.1 eV of VASP's. Its effect on the slabs is untested.", "warnings": ["Nothing tests how far the two crystals would react in time, or whether this interface could be grown. Other faces, endings or oxygen contents can give very different values."], "caution": "Some of these results are doubtful; see the notes after them.", "substrate": {"formula": "Bi2Sn2O7", "space_group": "Fd-3m", "lattice_lengths_A": [10.61, 10.61, 10.61], "face": "(110)", "cells_in_the_ending": 1, "outer_planes_before_relaxing": "O₂, BiSn at 0.3 Å, O₂ at 0.7 Å, Bi₂Sn₂O₆ at 2.2 Å (the cut goes through a plane of O₄, and leaves it partly filled, with O₂)", "on_the_relaxed_bare_face": "each element's outermost atom lies at a depth of 0.0 Å for O, 0.4 Å for Bi and 0.6 Å for Sn", "hse06_gap_eV": 3.37, "r2scan_rvv10_gap_without_spin_orbit_coupling_eV": 3.09, "spin_orbit_coupling_included": true, "bare_ionisation_energy_eV": 7.21, "bare_electron_affinity_eV": 3.83}, "film": {"formula": "Cu", "space_group": "Fm-3m", "lattice_lengths_A": [3.569, 3.569, 3.569], "face": "(110)", "cells_in_the_ending": 1, "outer_planes_before_relaxing": "Cu, Cu at 1.3 Å, Cu at 2.5 Å", "note": "The lattice lengths are the unstrained crystal's, and the bare levels the strained film's.", "bare_work_function_eV": 4.55}, "fit": "9 cells of Cu(110) on 1 of Bi₂Sn₂O₇(110), with [1-1-4] along [1-10], in 79.6 Å² and 200 atoms; the film is strained by −0.9% and −0.9% in the plane and +0.9% along its normal", "values": {"electron_barrier_eV": 0.44, "hole_barrier_eV": 2.93, "work_of_separation_J_per_m2": 0.96, "shortest_distance_across_A": 1.97, "interface_dipole_eV": 0.28}, "standard_errors": {}, "definitions": {"electron_barrier_eV": "The substrate's conduction edge less the Fermi level.", "hole_barrier_eV": "The Fermi level less the substrate's valence edge.", "work_of_separation_J_per_m2": "The energy to part the interface into two relaxed slabs, with the film still strained.", "shortest_distance_across_A": "The shortest distance between an atom of the substrate and one of the film.", "interface_dipole_eV": "How far joining raises the film's levels against the substrate's, from where a common vacuum level puts them."}, "search": ["the learned potential PET-MAD, with D3's dispersion, relaxed 32 placings, and has a work of separation of 1.14 J/m² for this one", "Bi₂Sn₂O₇ ends, before relaxing and in one cell of its face, in O₂, BiSn at 0.3 Å, O₂ at 0.7 Å, Bi₂Sn₂O₆ at 2.2 Å (the cut goes through a plane of O₄, and leaves it partly filled, with O₂)"], "other_endings": [], "bonding": "shortest distance across 1.97 Å (Cu–O, the film's atom first); contacts within 1.17 times their covalent radii and 0.7 Å of both atoms' shortest: Cu–O 7.5 per nm² at 1.97–2.22 Å, Cu–Sn 3.8 per nm² at 2.65–2.99 Å, Cu–Bi 2.5 per nm² at 2.72–2.85 Å", "structure": {"cell_A": [[7.503, 0.0, 0.0], [0.0, 10.61, 0.0], [0.0, 0.0, 46.08]], "symbols": "O O Bi Sn O O Bi Bi Sn Sn O O O O O O O O O O Bi Bi Sn Sn O O O O Bi Bi Sn Sn O O O O O O O O O O Bi Bi Sn Sn O O O O Bi Bi Sn Sn O O O O O O O O O O Bi Bi Sn Sn O O O O Bi Bi Sn Sn O O O O O O O O O O Bi Bi Sn Sn O O O O Bi Bi Sn Sn O O O O O O O O Bi Sn O O Cu Cu Cu Cu Cu Cu Cu Cu Cu Cu Cu Cu Cu Cu Cu Cu Cu Cu Cu Cu Cu Cu Cu Cu Cu Cu Cu Cu Cu Cu Cu Cu Cu Cu Cu Cu Cu Cu Cu Cu Cu Cu Cu Cu Cu Cu Cu Cu Cu Cu Cu Cu Cu Cu Cu Cu Cu Cu Cu Cu Cu Cu Cu Cu Cu Cu Cu Cu Cu Cu Cu Cu Cu Cu Cu Cu Cu Cu Cu Cu Cu Cu Cu Cu Cu Cu Cu Cu Cu Cu", "substrate_atoms": 110, "positions_from_the_learned_potential_A": [[5.67, 8.4, 7.01], [1.16, 7.92, 6.94], [3.98, 9.72, 7.32], [7.35, 9.35, 7.49], [1.33, 0.12, 7.69], [5.92, 0.25, 7.75], [1.62, 6.99, 8.76], [5.4, 6.33, 9.44], [1.73, 1.24, 9.29], [5.66, 1.37, 9.4], [3.43, 8.52, 9.0], [7.38, 5.56, 9.36], [7.47, 2.26, 9.31], [3.71, 0.93, 8.88], [0.13, 8.5, 9.32], [4.08, 4.67, 9.21], [1.6, 10.59, 10.86], [2.17, 2.69, 10.69], [5.25, 2.57, 10.94], [5.96, 10.57, 10.8], [0.25, 4.08, 11.03], [3.64, 9.12, 11.23], [7.49, 9.26, 11.21], [3.76, 3.96, 11.1], [5.96, 7.95, 11.52], [5.23, 5.38, 11.48], [2.2, 5.23, 11.54], [1.6, 8.02, 11.55], [5.63, 1.33, 13.04], [1.88, 1.33, 13.04], [5.63, 6.63, 13.04], [1.88, 6.63, 13.04], [0.0, 2.65, 13.04], [3.75, 0.0, 13.04], [3.75, 7.49, 13.04], [0.0, 5.77, 13.04], [3.75, 3.12, 13.04], [0.0, 10.15, 13.04], [5.3, 5.31, 14.58], [5.95, 7.96, 14.58], [1.55, 7.96, 14.58], [2.2, 5.31, 14.58], [3.75, 9.28, 14.91], [0.0, 3.98, 14.91], [3.75, 3.98, 14.91], [0.0, 9.28, 14.91], [2.2, 2.65, 15.24], [1.55, 0.0, 15.24], [5.95, 0.0, 15.24], [5.3, 2.65, 15.24], [1.88, 6.63, 16.79], [5.63, 6.63, 16.79], [1.88, 1.33, 16.79], [5.63, 1.33, 16.79], [3.75, 7.96, 16.79], [0.0, 5.31, 16.79], [0.0, 2.19, 16.79], [3.75, 0.46, 16.79], [0.0, 8.42, 16.79], [3.75, 4.84, 16.79], [1.55, 0.0, 18.33], [2.2, 2.65, 18.33], [5.3, 2.65, 18.33], [5.95, 0.0, 18.33], [0.0, 3.98, 18.66], [3.75, 9.28, 18.66], [0.0, 9.28, 18.66], [3.75, 3.98, 18.66], [5.95, 7.96, 18.99], [5.3, 5.31, 18.99], [2.2, 5.31, 18.99], [1.55, 7.96, 18.99], [5.45, 1.57, 20.49], [1.7, 1.14, 20.42], [5.66, 6.62, 20.51], [1.86, 6.61, 20.53], [7.41, 2.61, 20.54], [3.64, 10.55, 20.57], [3.75, 7.46, 20.58], [0.0, 5.76, 20.56], [3.88, 3.22, 20.6], [0.13, 10.11, 20.55], [5.24, 5.43, 22.14], [5.98, 8.01, 22.02], [1.55, 7.94, 22.09], [2.2, 5.23, 22.04], [3.83, 9.08, 22.26], [0.25, 4.01, 22.54], [3.79, 4.02, 22.54], [0.03, 9.29, 22.43], [2.22, 2.79, 23.01], [1.55, 0.05, 22.75], [5.94, 10.5, 22.87], [5.32, 2.65, 22.74], [1.68, 6.81, 24.37], [5.44, 6.38, 24.18], [1.82, 1.28, 24.28], [5.77, 1.36, 24.2], [3.44, 8.36, 24.48], [7.38, 5.45, 24.19], [0.05, 2.28, 24.39], [3.81, 0.99, 24.7], [0.19, 8.52, 24.35], [4.01, 4.81, 24.42], [1.55, 0.06, 25.88], [6.1, 0.24, 25.88], [3.96, 9.72, 26.03], [0.01, 9.22, 26.26], [5.63, 8.16, 26.45], [1.06, 7.21, 26.46], [5.31, 2.87, 39.14], [3.22, 2.29, 37.99], [5.31, 2.88, 36.69], [3.22, 2.29, 35.44], [5.31, 2.87, 34.2], [3.22, 2.29, 32.93], [5.31, 2.87, 31.66], [3.2, 2.3, 30.41], [5.32, 2.86, 29.09], [3.2, 2.32, 27.97], [6.14, 5.23, 39.14], [4.06, 4.64, 37.99], [6.14, 5.24, 36.69], [4.06, 4.64, 35.44], [6.14, 5.23, 34.2], [4.07, 4.64, 32.93], [6.15, 5.24, 31.67], [4.08, 4.63, 30.4], [6.16, 5.22, 29.12], [4.09, 4.64, 27.92], [1.97, 4.05, 39.14], [7.39, 3.46, 37.99], [1.98, 4.06, 36.69], [7.39, 3.46, 35.44], [1.97, 4.05, 34.2], [7.39, 3.47, 32.93], [1.98, 4.05, 31.67], [7.38, 3.47, 30.42], [1.95, 4.09, 29.08], [7.38, 3.48, 27.93], [6.97, 7.59, 39.14], [4.89, 7.0, 37.99], [6.98, 7.59, 36.69], [4.89, 7.0, 35.44], [6.98, 7.59, 34.2], [4.9, 7.0, 32.93], [6.99, 7.58, 31.73], [4.9, 7.01, 30.4], [7.02, 7.54, 29.29], [4.95, 6.96, 27.87], [2.81, 6.41, 39.14], [0.72, 5.82, 37.99], [2.81, 6.41, 36.69], [0.72, 5.82, 35.44], [2.81, 6.41, 34.2], [0.73, 5.81, 32.93], [2.83, 6.4, 31.69], [0.76, 5.8, 30.39], [2.88, 6.39, 29.16], [0.73, 5.84, 27.83], [0.31, 9.95, 39.14], [5.73, 9.36, 37.99], [0.31, 9.95, 36.69], [5.73, 9.36, 35.44], [0.31, 9.95, 34.2], [5.73, 9.37, 32.97], [0.31, 9.96, 31.69], [5.72, 9.38, 30.54], [0.31, 9.94, 29.15], [5.73, 9.27, 28.22], [3.64, 8.77, 39.14], [1.56, 8.18, 37.99], [3.64, 8.77, 36.69], [1.56, 8.18, 35.44], [3.64, 8.77, 34.2], [1.56, 8.18, 32.95], [3.64, 8.78, 31.73], [1.58, 8.18, 30.48], [3.62, 8.79, 29.25], [1.67, 8.18, 28.04], [1.14, 1.69, 39.14], [6.56, 1.11, 37.99], [1.14, 1.7, 36.69], [6.56, 1.11, 35.44], [1.14, 1.7, 34.2], [6.55, 1.11, 32.91], [1.12, 1.7, 31.67], [6.54, 1.1, 30.35], [1.08, 1.75, 29.13], [6.48, 1.08, 27.79], [4.47, 0.52, 39.14], [2.39, 10.54, 37.99], [4.48, 0.52, 36.69], [2.39, 10.54, 35.44], [4.48, 0.52, 34.2], [2.38, 10.55, 32.93], [4.46, 0.54, 31.69], [2.36, 10.56, 30.4], [4.43, 0.53, 29.15], [2.27, 0.04, 27.9]], "relaxed_positions_A": [[5.67, 8.4, 7.01], [1.16, 7.92, 6.94], [3.98, 9.72, 7.32], [7.35, 9.35, 7.49], [1.33, 0.12, 7.69], [5.92, 0.25, 7.75], [1.62, 6.99, 8.76], [5.4, 6.33, 9.44], [1.73, 1.24, 9.29], [5.66, 1.37, 9.4], [3.43, 8.52, 9.0], [7.38, 5.56, 9.36], [7.47, 2.26, 9.31], [3.71, 0.93, 8.88], [0.13, 8.5, 9.32], [4.08, 4.67, 9.21], [1.6, 10.59, 10.86], [2.17, 2.69, 10.69], [5.25, 2.57, 10.94], [5.96, 10.57, 10.8], [0.25, 4.08, 11.03], [3.64, 9.12, 11.23], [7.49, 9.26, 11.21], [3.76, 3.96, 11.1], [5.96, 7.95, 11.52], [5.23, 5.38, 11.48], [2.2, 5.23, 11.54], [1.6, 8.02, 11.55], [5.63, 1.33, 13.04], [1.88, 1.33, 13.04], [5.63, 6.63, 13.04], [1.88, 6.63, 13.04], [0.0, 2.65, 13.04], [3.75, 0.0, 13.04], [3.75, 7.49, 13.04], [0.0, 5.77, 13.04], [3.75, 3.12, 13.04], [0.0, 10.15, 13.04], [5.3, 5.31, 14.58], [5.95, 7.96, 14.58], [1.55, 7.96, 14.58], [2.2, 5.31, 14.58], [3.75, 9.28, 14.91], [0.0, 3.98, 14.91], [3.75, 3.98, 14.91], [0.0, 9.28, 14.91], [2.2, 2.65, 15.24], [1.55, 0.0, 15.24], [5.95, 0.0, 15.24], [5.3, 2.65, 15.24], [1.88, 6.63, 16.79], [5.63, 6.63, 16.79], [1.88, 1.33, 16.79], [5.63, 1.33, 16.79], [3.75, 7.96, 16.79], [0.0, 5.31, 16.79], [0.0, 2.19, 16.79], [3.75, 0.46, 16.79], [0.0, 8.42, 16.79], [3.75, 4.84, 16.79], [1.55, 0.0, 18.33], [2.2, 2.65, 18.33], [5.3, 2.65, 18.33], [5.95, 0.0, 18.33], [0.0, 3.98, 18.66], [3.75, 9.28, 18.66], [0.0, 9.28, 18.66], [3.75, 3.98, 18.66], [5.95, 7.96, 18.99], [5.3, 5.31, 18.99], [2.2, 5.31, 18.99], [1.55, 7.96, 18.99], [5.45, 1.57, 20.55], [1.69, 1.12, 20.48], [5.67, 6.62, 20.52], [1.85, 6.61, 20.53], [7.39, 2.6, 20.5], [3.61, 10.53, 20.54], [3.76, 7.46, 20.57], [-0.0, 5.77, 20.5], [3.88, 3.22, 20.59], [0.13, 10.11, 20.55], [5.22, 5.45, 22.14], [5.97, 8.02, 22.01], [1.56, 7.97, 22.04], [2.2, 5.22, 22.02], [3.8, 9.05, 22.28], [0.24, 3.97, 22.58], [3.79, 4.03, 22.53], [0.02, 9.28, 22.45], [2.22, 2.79, 22.98], [1.55, 0.06, 22.73], [5.95, 10.54, 22.84], [5.32, 2.65, 22.72], [1.67, 6.76, 24.42], [5.44, 6.35, 24.24], [1.83, 1.29, 24.3], [5.76, 1.36, 24.21], [3.48, 8.22, 24.4], [7.37, 5.37, 24.21], [0.04, 2.27, 24.33], [3.82, 1.02, 24.67], [0.21, 8.49, 24.34], [3.98, 4.81, 24.41], [1.58, 0.02, 25.84], [6.13, 0.22, 25.86], [3.99, 9.65, 26.02], [0.03, 9.22, 26.26], [5.65, 8.13, 26.43], [1.06, 7.17, 26.45], [5.32, 2.87, 39.21], [3.24, 2.28, 38.06], [5.32, 2.88, 36.76], [3.24, 2.28, 35.51], [5.32, 2.87, 34.26], [3.23, 2.29, 32.98], [5.32, 2.87, 31.68], [3.22, 2.3, 30.42], [5.33, 2.86, 29.09], [3.22, 2.33, 27.95], [6.15, 5.23, 39.21], [4.07, 4.64, 38.06], [6.16, 5.23, 36.76], [4.07, 4.64, 35.51], [6.16, 5.23, 34.26], [4.08, 4.64, 32.98], [6.16, 5.23, 31.69], [4.09, 4.62, 30.42], [6.17, 5.22, 29.11], [4.09, 4.64, 27.91], [1.99, 4.05, 39.21], [7.41, 3.46, 38.06], [1.99, 4.06, 36.76], [7.41, 3.46, 35.51], [1.99, 4.05, 34.26], [7.4, 3.46, 32.97], [1.99, 4.05, 31.68], [7.39, 3.47, 30.42], [1.97, 4.07, 29.09], [7.39, 3.47, 27.91], [6.99, 7.59, 39.21], [4.9, 7.0, 38.06], [6.99, 7.59, 36.76], [4.91, 7.0, 35.51], [6.99, 7.59, 34.26], [4.91, 6.99, 32.98], [7.0, 7.58, 31.75], [4.92, 7.0, 30.42], [7.04, 7.54, 29.27], [4.96, 6.97, 27.88], [2.82, 6.41, 39.21], [0.74, 5.82, 38.06], [2.82, 6.41, 36.76], [0.74, 5.82, 35.51], [2.82, 6.41, 34.26], [0.74, 5.81, 32.98], [2.84, 6.39, 31.72], [0.77, 5.8, 30.41], [2.89, 6.38, 29.16], [0.74, 5.82, 27.85], [0.32, 9.95, 39.21], [5.74, 9.36, 38.06], [0.32, 9.95, 36.76], [5.74, 9.36, 35.51], [0.32, 9.95, 34.26], [5.74, 9.36, 33.02], [0.33, 9.95, 31.72], [5.73, 9.36, 30.56], [0.34, 9.94, 29.15], [5.75, 9.3, 28.23], [3.65, 8.77, 39.21], [1.57, 8.18, 38.06], [3.66, 8.77, 36.76], [1.57, 8.18, 35.51], [3.65, 8.77, 34.26], [1.57, 8.18, 33.0], [3.65, 8.77, 31.76], [1.6, 8.17, 30.49], [3.64, 8.8, 29.23], [1.69, 8.17, 28.04], [1.15, 1.69, 39.21], [6.57, 1.1, 38.06], [1.16, 1.7, 36.76], [6.57, 1.1, 35.51], [1.15, 1.69, 34.26], [6.57, 1.11, 32.96], [1.13, 1.7, 31.69], [6.56, 1.09, 30.37], [1.1, 1.74, 29.12], [6.5, 1.09, 27.81], [4.49, 0.51, 39.21], [2.4, 10.54, 38.06], [4.49, 0.52, 36.76], [2.4, 10.54, 35.51], [4.49, 0.51, 34.26], [2.4, 10.55, 32.98], [4.47, 0.53, 31.72], [2.37, 10.56, 30.44], [4.44, 0.53, 29.15], [2.32, 0.03, 27.93]], "largest_force_eV_per_A": 0.065}, "notes_on_the_results": {"warnings": ["Bi₂Sn₂O₇'s bare levels, and so the dipole, are those of its partly filled plane, and may be far from a real surface's. So may the line-up, where the crystals hardly bond.", "The comparison with measurements had no search of the whole zone, and took every spin–orbit shift from r²SCAN, so it doesn't test how the edges of Bi₂Sn₂O₇ are found here."]}, "run_times": ["structure search with the learned potential PET-MAD and D3 (200 atoms): 836 s on 16 vCPUs (AMD EPYC).", "r²SCAN+rVV10 potentials and edges of a bulk crystal in our DFT code (22 atoms): 18 s on 16 vCPUs (AMD EPYC).", "HSE06 band edges of a bulk crystal in our DFT code (22 atoms): 12 s on 60 vCPUs (AMD EPYC).", "r²SCAN+rVV10 relaxation of a slab in our DFT code, 3 runs (90 to 200 atoms): 64 to 1,063 s each on 16 vCPUs (AMD EPYC).", "r²SCAN+rVV10 single point of a slab in our DFT code (200 atoms): 653 s on 60 vCPUs (AMD EPYC).", "r²SCAN+rVV10 single point of a slab in our DFT code, 2 runs (90 to 110 atoms): 91 to 194 s each on 16 vCPUs (AMD EPYC).", "HSE06 band edges of Bi₂Sn₂O₇, at listed points and over the zone, in our DFT code (22 atoms): 24 s on 16 vCPUs (AMD EPYC).", "HSE06 band edges of Bi₂Sn₂O₇ over the zone, without and with spin–orbit coupling, each started from r²SCAN, in our DFT code (22 atoms): 488 s on 16 vCPUs (Intel Xeon)."]}